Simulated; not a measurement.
{"reaction": "Rh(MeCp)(chd) + N2H4 → Rh(NH2NH)(chd) + MeCpH", "what": "Protolysis in the gas: the NH2NH of N2H4 takes the place of MeCp on Rh, and that leaves with its H.", "abbreviations": {"MeCpH": "1-methylcyclopentadiene, C6H8", "MeCp": "methylcyclopentadienyl, C6H7", "chd": "1,3-cyclohexadiene, C6H8"}, "about": "One reaction of two uncharged molecules in the gas. The first is a precursor for atomic layer or chemical vapour deposition, a fragment of one or the product of its earlier exchanges, and the other a co-reactant, etchant, by-product or radical that it may meet. Such reactions run where doses overlap, and are only analogues of those on a surface. The reaction was listed by rule, so the same pair may react faster in another way, and its molecules may never have been made. Each is taken as a monomer, though some, such as BH3 and many of Al's, dimerise. Formulas show which atoms are joined, and no multiple bonds.", "method": {"program": "PySCF 2.15.1, in Gaussian basis sets with density fitting. Elements beyond Kr have scalar-relativistic core potentials, and lighter ones no relativity.", "search": "The learned potential OrbMol-v2 searched each molecule's shapes, conformers and spins. It sought the path from random guesses with the bonds half made, and by drawing the free molecules together, and followed each saddle down on both sides. Isomers of one complex are taken to interconvert freely.", "structures": "The lowest few forms of each molecule and the lowest path's saddles were relaxed in ωB97X-D3(BJ), in def2-TZVP with def2-SVP on C and H. So were that path's intermediates, and the reactants' complex and the deepest one where the potential binds them by over 34 kJ/mol, in one whole spin. That functional also gave the harmonic vibrations (by finite differences), the dipoles, the Mayer bond orders and the Hirshfeld charges, whose free atoms are spherical, spin-restricted Hartree–Fock ones.", "energies": "Single points on those structures in def2-TZVPD, with no counterpoise correction. ωB97M-V is the main method, and each molecule has the spin that is lowest in it. Open shells are unrestricted, and so is a singlet saddle, pair's complex or molecule with a partly filled d shell, where ωB97X-D3(BJ) finds that lower. Those states were tested for stability only in that functional, from which the others start. The d⁰ molecules of Cr, Ru and Os were tested too, unless a doubt says otherwise, but are taken as open shells only where all four functionals prefer that by 8 kJ/mol or more, since exact exchange favours it. Other singlet molecules are restricted and untested. r²SCAN has no exact exchange, and usually puts barriers too low. Spin–orbit coupling is left out, but for the levels of free O, OH and halogen atoms, which are from separate first-order PBE0 runs in our DFT code.", "thermal_terms": "Ideal gases at 1 bar, of rigid rotors with unscaled harmonic vibrations, each in one conformer. The entropy of modes under about 100 cm⁻¹ is damped by Grimme's formula. All the methods share these terms.", "rates": "Transition-state theory from the free reactants over each saddle, with Eckart's tunnelling. That is in series with their meeting, as hard spheres 5 Å across, and with the products' parting, by detailed balance with such a meeting (or for a single product, with its falling apart at kT/h). They're forward rates, in the limit of high pressure, with any complex in a steady state. An error of 10 kJ/mol changes one eightfold at 300 °C. The shared entropies' error can be tenfold too, and isn't in the spread."}, "known_errors": ["Against measurements on small molecules, ωB97M-V missed three of our five marks. Its reaction enthalpies are off by 7 kJ/mol on average (8%) in 27 cases with no transition metal, which passed, and by 20 (24%) in 14 with one, which missed. Its 16 rates of abstraction are off threefold on average, which passed. Its 12 other rates are off twentyfold, and their changes between like cases by 106%, which missed. The worst are its only two of transition metals: Ti(NMe2)4 with NH3 is ten million times too slow, for no known reason, and Fe(CO)4 with H2, which changes spin, 20,000 times too fast. Its 20 activation energies are off by 7 kJ/mol (42%), which missed. In that order CCSD(T), which lacks that Ti case, is off by 6%, 16%, elevenfold, eightfold and 21%. Four more cases have no calculated rate. Nearly all the rates are of silanes and germanes, and none is of Mo, W, Ru, Rh or Ir, nor of an exchange between centres, a silylation, an addition to an oxo or a transfer of O.", "In 47 random cases with a rate, most of them small, a separate search from other random starts gave one over ten times higher in 1 (2%), by 300,000 times, and over ten times lower in 2.", "DFT refines only the potential's lowest saddle for a stage, unless that fails. "], "molecules": {"Rh(MeCp)(chd)": {"spin": "singlet", "reacting_bonds": ["Rh–C 2.20 Å, order 0.40; summed over that group's 5 donor atoms, 1.85"], "charges_e": ["Rh +0.33"], "dipole_D": 0.48, "symmetry_number": 1}, "N2H4": {"spin": "singlet", "reacting_bonds": ["H–N 1.02 Å, order 0.99"], "dipole_D": 2.04, "symmetry_number": 2}, "Rh(NH2NH)(chd)": {"spin": "singlet", "reacting_bonds": ["Rh–N 1.99 Å, order 0.76; summed over that group's 2 donor atoms, 1.22"], "charges_e": ["Rh +0.24"], "dipole_D": 2.43, "symmetry_number": 1}, "MeCpH": {"spin": "singlet", "reacting_bonds": ["H–C 1.11 Å, order 0.92"], "dipole_D": 0.74, "symmetry_number": 1}}, "reaction_enthalpy_at_298_K_kJ_mol": {"ωB97M-V": 148.8, "PW6B95-D3(BJ)": 147.6, "PBE0-D3(BJ)": 145.9, "r²SCAN-D4": 134.0, "range": "14.8 kJ/mol, 10% of their mean size", "signs": "agree"}, "of_which_zero_point_kJ_mol": -3.1, "reaction_entropy_at_298_K_J_mol_K": 22.1, "ωB97M-V_reaction_free_energy_at_1_bar_kJ_mol": {"100 °C": 140.3, "200 °C": 137.8, "300 °C": 135.2, "400 °C": 132.6}, "paths": [{"whole_spin": "singlet", "tries": 212, "path": "The lowest found. A lower one may exist.", "stages": [{"saddle_between": "the reactants' complex and the products' complex, by descents on the potential, whose saddle is like this one", "imaginary_mode_cm-1": "559i", "enthalpy_over_the_free_reactants_at_298_K_kJ_mol": {"ωB97M-V": 152.3, "PW6B95-D3(BJ)": 152.7, "PBE0-D3(BJ)": 136.1, "r²SCAN-D4": 114.9, "range": "37.8 kJ/mol, 27% of their mean size", "signs": "agree"}, "of_which_zero_point_kJ_mol": -8.1, "entropy_at_298_K_J_mol_K": -168.1, "parting": ["Rh–C 2.30 Å, order 0.38; summed over that group's 5 donor atoms, 0.74", "H–N 1.58 Å, order 0.19"], "forming": ["Rh–N 2.02 Å, order 0.64; summed over that group's 2 donor atoms, 0.70", "H–C 1.21 Å, order 0.69"], "charge_on_the_first_reactants_atoms_e": 0.12, "structure_Å": "Rh 0.00 0.00 0.00; C -0.38 -2.98 1.72; H -0.40 -3.65 2.61; H -1.37 -3.01 1.24; H 0.36 -3.41 1.02; C 0.01 -1.59 2.12; C -0.80 -0.46 2.10; H -1.88 -0.46 1.94; C -0.04 0.66 2.68; H -0.42 1.68 2.81; C 1.19 0.20 3.06; H 1.98 0.79 3.53; C 1.33 -1.21 2.65; H 1.88 -1.92 3.28; C -0.13 0.59 -1.97; H 0.68 1.12 -2.49; C -1.16 1.29 -1.25; H -1.07 2.37 -1.08; C -2.11 0.53 -0.55; H -2.75 1.06 0.15; C -2.63 -0.80 -1.07; H -3.57 -0.63 -1.63; H -2.91 -1.42 -0.20; C -1.59 -1.52 -1.95; H -1.48 -2.57 -1.63; H -1.91 -1.55 -3.00; C -0.24 -0.83 -1.86; H 0.60 -1.42 -2.26; N 2.83 0.60 0.10; H 2.77 1.02 1.03; H 2.46 1.31 -0.53; N 1.95 -0.53 0.12; H 2.28 -1.15 -0.61; H 1.92 -1.10 1.60"}], "lowest_complexes_found": [{"what": "the products' complex", "enthalpy_over_the_free_reactants_at_298_K_kJ_mol": {"ωB97M-V": 98.6, "PW6B95-D3(BJ)": 103.4, "PBE0-D3(BJ)": 90.6, "r²SCAN-D4": 66.3, "range": "37.1 kJ/mol, 41% of their mean size", "signs": "agree"}, "entropy_at_298_K_J_mol_K": -182.6, "parting": ["Rh–C 2.24 Å, order 0.46; summed over that group's 5 donor atoms, 0.96", "H–N 2.55 Å, order 0.00"], "forming": ["Rh–N 2.03 Å, order 0.70; summed over that group's 2 donor atoms, 1.09", "H–C 1.10 Å, order 0.91"], "charge_on_the_first_reactants_atoms_e": 0.02}]}], "rates": {"°C": [100, 200, 300, 400], "log10_rate_constant_cm3_per_molecule_and_s": {"ωB97M-V": [-36.5, -31.9, -28.9, -26.7], "PW6B95-D3(BJ)": [-36.6, -31.9, -28.9, -26.7], "PBE0-D3(BJ)": [-34.3, -30.1, -27.4, -25.4], "r²SCAN-D4": [-31.3, -27.8, -25.5, -23.8], "range": [5.3, 4.1, 3.4, 2.9]}, "ωB97M-V_log10_chance_per_collision": [-27.1, -22.6, -19.6, -17.4], "ωB97M-V_limited_at_300_°C_by": "a saddle", "ωB97M-V_tunnelling_factor_at_the_highest_saddle": [1.1, 1.1, 1.0, 1.0]}, "run_times": ["search over shapes, conformers and spins, with the learned potential OrbMol-v2 (28 atoms): 198 s on 16 vCPUs (AMD EPYC).", "ωB97X-D3(BJ) relaxations and vibrations, and single points in four functionals, in PySCF, 2 runs (20 to 28 atoms): 1,563 to 5,480 s each on 8 vCPUs (AMD EPYC).", "search over shapes, conformers and spins, with the learned potential OrbMol-v2, 3 runs (6 to 20 atoms): 16 to 92 s each on 4 vCPUs (AMD EPYC).", "ωB97X-D3(BJ) relaxations and vibrations, and single points in four functionals, in PySCF, 2 runs (6 to 14 atoms): 35 to 354 s each on 4 vCPUs (AMD EPYC).", "search for a reaction's path, with the learned potential OrbMol-v2, 2 runs (34 atoms): 1,586 to 2,952 s each on 16 vCPUs (AMD EPYC, Intel Xeon).", "ωB97X-D3(BJ) saddle search and vibrations, and single points in four functionals, in PySCF (34 atoms): 9,921 s on 16 vCPUs (AMD EPYC).", "ωB97X-D3(BJ) relaxation of a complex, its vibrations, and single points in four functionals, in PySCF (34 atoms): 5,502 s on 16 vCPUs (Intel Xeon)."]}